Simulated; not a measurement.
{"title": "Ordered monolayers of R–PO(OH)₂ (R = octadecyl) on bare monoclinic ZrO₂(-111)", "method": "Plane-wave PAW DFT in VASP 6.6.1, at 0 K with no vibrations. rev-vdW-DF2 relaxed the structures, and r²SCAN+rVV10, optB88-vdW and BEEF-vdW are single points on those. The three vdW-DFs use VASP's recommended PAW datasets at 500 eV, and r²SCAN+rVV10 harder ones at 600 eV. The single points have real-space projectors, a dipole correction and on a metal a finer mesh of k-points than the relaxations. Smearing is Gaussian, of 0.15 eV on a metal and otherwise 0.03, and energies are extrapolated to none. At each density, rigid molecules with extended chains were packed from random starts, the learned potential PET-MAD-S with D3 relaxed and varied the best of those, and DFT relaxed the lowest few. The free molecule is the lowest of up to four conformers, with its chain extended. A second search on the potential began from the lowest arrangements of the heads and their protons that it had found with ethyl tails.", "known_errors": "This kind of calculation missed our marks against measured monolayers, each of which was compared at its measured density, or else at the one with the lowest energy per molecule. For 33 layers the change of work function was off by 0.5 to 0.6 eV (69 to 87%, by the functional), mostly too negative, which is about as poor as guessing one value. Only 8 of those were measured from a clean face, and there rev-vdW-DF2 was off by 0.4 eV (56%). The tilts of 22 were off by 23° (109%), mostly too large. The thicknesses of 13 were off by 18%, and the densities of 18 by 19%, both mostly too small. The energies are unchecked. A second, harder search of 55 random layers found a packing over 0.1 eV lower for 3 of them, by up to 0.3 eV (16%). It moved their changes of work function, which depend strongly on the packing, by about 0.14 eV (12%) on average, and by up to 1.6 eV. Finer k-points moved 16 layers' energies by at most 0.02 eV (0.3% on average). The layer is a perfect crystal with at most three molecules in its cell, on a flat face. So small a cell can space the heads unevenly, which overstates a layer's crowding. A real layer has disordered chains, domains and pinholes, and may rebuild the face, as thiolates do on Cu, Ag and Au by binding adatoms. The search started from the stated form of the head, with acidic protons free to move, so another form may be lower. No barrier to forming the layer, or to its falling apart, was calculated. The energies leave out the entropy that a gas loses on binding, and any solvent, so they don't by themselves say which density forms. ", "face": {"name": "bare monoclinic ZrO₂(-111)", "made": "The slab was cut from the bulk crystal, with 3 trilayers, of which the lowest is held. Its back is bare and relaxed. It keeps the lattice constants of r²SCAN+rVV10, and was relaxed again in each layer's own cell."}, "molecule": {"formula": "C₁₈H₃₉O₃P", "smiles": "OP(=O)(O)CCCCCCCCCCCCCCCCCC", "R": "octadecyl"}, "equation": "R–PO(OH)₂ → RPO₃H* + H*", "notation": "* marks what is on the face, and a negative energy is downhill from the clean face and the gas. The H* is on one of the face's anions. A tilt is from the face's normal, and the thickness runs from the clean face's highest atom to each molecule's highest, both other than H, and is averaged over the cell's molecules. The change of work function is that of the vacuum level over the face, against that under the slab. It leaves out band bending.", "layers": [{"molecules_per_nm²": 4.51, "area_per_molecule_Å²": 22.2, "molecules_in_the_cell": 2, "k_points": "3×3", "energy_of_the_equation_per_molecule_eV": {"rev-vdW-DF2": -3.92, "r²SCAN+rVV10": -4.22, "optB88-vdW": -4.68, "BEEF-vdW": -2.81}, "energy_per_area_in_rev-vdW-DF2_eV_per_nm²": -17.7, "change_of_work_function_eV": {"rev-vdW-DF2": -1.05, "r²SCAN+rVV10": -0.99, "optB88-vdW": -1.04, "BEEF-vdW": -0.94}, "tilt_of_each_tail_degrees": [41, 39], "thickness_Å": 20.4, "gauche_bonds_within_the_cell's_tails": 0, "each_molecule's_bonds_to_the_face_Å": ["O–Zr 2.17", "O–Zr 2.18, O–Zr 2.20"], "packings_relaxed_with_the_potential": 480, "DFT's_other_packings_above_it_eV_per_molecule": [0.0, 0.08], "doubts": ["Some of these results are doubtful; see the notes after them."], "notes_on_the_results": {"doubts": ["A proton has passed between the cell's heads, which hold 0 and 2 acidic H, so the equation gives only their average form."]}}, {"molecules_per_nm²": 2.25, "area_per_molecule_Å²": 44.3, "molecules_in_the_cell": 1, "k_points": "3×3", "energy_of_the_equation_per_molecule_eV": {"rev-vdW-DF2": -4.7, "r²SCAN+rVV10": -5.12, "optB88-vdW": -5.39, "BEEF-vdW": -3.9}, "energy_per_area_in_rev-vdW-DF2_eV_per_nm²": -10.6, "change_of_work_function_eV": {"rev-vdW-DF2": -1.08, "r²SCAN+rVV10": -1.02, "optB88-vdW": -1.06, "BEEF-vdW": -0.97}, "tilt_of_each_tail_degrees": [67], "thickness_Å": 11.8, "gauche_bonds_within_the_cell's_tails": 0, "each_molecule's_bonds_to_the_face_Å": ["O–Zr 2.14, O–Zr 2.16, O–Zr 2.25"], "packings_relaxed_with_the_potential": 236, "DFT's_other_packings_above_it_eV_per_molecule": [0.04, 0.12], "notes_on_the_results": {"doubts": ["Protons moved as it relaxed. In each cell the molecules have given 2 to the face, where by the equation they give 1. The values are of the relaxed structure."]}}], "between_the_densities": {"molecules_per_nm²_with_the_lowest_energy_per_molecule": {"rev-vdW-DF2": 2.25, "r²SCAN+rVV10": 2.25, "optB88-vdW": 2.25, "BEEF-vdW": 2.25}, "one_density_is_within_0.05_eV_of_the_lowest_in_every_method": true, "energy_of_each_added_molecule_eV": {"from 2.25 to 4.51 per nm²": {"rev-vdW-DF2": -3.1, "r²SCAN+rVV10": -3.3, "optB88-vdW": -4.0, "BEEF-vdW": -1.7}}, "note": "An added molecule's energy is a small difference between two layers, which magnifies their errors several times."}, "structure_of_one_layer": {"molecules_per_nm²": 4.51, "cell_Å": [[6.32, 3.705, 0.0], [-5.65, 3.705, 0.0], [0.0, 0.0, 54.0]], "atoms_Å": ["O -3.97 3.23 1.00 held", "O 5.03 4.15 1.45 held", "O -1.21 4.24 1.54 held", "Zr -2.44 2.35 1.90 held", "O 2.58 4.36 1.93 held", "Zr 3.83 2.60 2.15 held", "Zr 0.66 3.83 2.43 held", "O 1.80 2.03 2.14 held", "Zr 0.59 0.35 2.43 held", "O 0.23 5.85 2.95 held", "O -0.56 2.26 3.15 held", "O -3.38 3.10 3.50 held", "O 3.76 2.95 4.15", "O 1.04 3.91 4.53", "O 0.24 0.29 4.75", "Zr -0.12 5.78 5.09", "O -1.40 4.16 5.26", "Zr -0.27 2.30 5.29", "Zr -3.36 3.54 5.51", "O -2.23 1.72 5.56", "Zr 2.82 3.85 5.79", "O 1.79 1.87 6.05", "O 1.66 5.68 6.34", "O 4.54 2.96 6.68", "O -0.28 2.65 7.36", "O -3.04 3.66 7.73", "O 2.43 3.70 7.93", "Zr 1.43 1.75 8.17", "O 0.20 0.14 8.56", "Zr 1.98 5.71 8.56", "Zr 4.53 3.33 8.75", "O -0.01 5.11 8.68", "Zr -1.25 3.50 9.01", "O -2.31 1.60 9.17", "O -2.49 5.42 9.51", "O 0.50 2.60 9.85", "O -1.65 3.67 11.14", "P -1.75 3.04 12.52", "O -0.38 2.63 13.14", "O -2.63 1.73 12.46", "C -2.49 4.24 13.60", "C -2.70 3.90 15.08", "C -3.51 5.05 15.70", "C -3.67 5.03 17.21", "C -4.42 6.28 17.68", "C -4.60 6.40 19.19", "C -5.32 7.69 19.58", "C -5.53 7.84 21.08", "C -6.24 9.14 21.46", "C -6.45 9.29 22.97", "C -7.16 10.58 23.36", "C -7.37 10.73 24.87", "C -8.09 12.02 25.26", "C -8.29 12.17 26.77", "C -9.01 13.46 27.16", "C -9.20 13.64 28.67", "C -9.92 14.94 29.03", "C -10.09 15.16 30.53", "H -3.33 1.79 11.72", "H -1.89 5.15 13.51", "H -3.46 4.47 13.12", "H -3.24 2.94 15.20", "H -1.73 3.78 15.60", "H -3.03 6.00 15.41", "H -4.51 5.08 15.23", "H -4.21 4.12 17.54", "H -2.68 4.98 17.70", "H -3.87 7.17 17.31", "H -5.40 6.32 17.18", "H -5.17 5.53 19.57", "H -3.62 6.35 19.69", "H -6.30 7.73 19.06", "H -4.75 8.56 19.20", "H -4.55 7.80 21.60", "H -6.11 6.98 21.46", "H -7.22 9.19 20.95", "H -5.66 10.00 21.08", "H -7.03 8.42 23.35", "H -5.47 9.24 23.48", "H -6.59 11.45 22.98", "H -8.15 10.63 22.85", "H -6.39 10.68 25.38", "H -7.94 9.86 25.25", "H -9.07 12.06 24.76", "H -7.52 12.89 24.88", "H -8.85 11.30 27.16", "H -7.30 12.13 27.28", "H -8.44 14.32 26.76", "H -9.99 13.50 26.66", "H -8.21 13.61 29.17", "H -9.76 12.78 29.07", "H -9.36 15.79 28.59", "H -10.91 14.95 28.53", "H -10.67 14.34 30.99", "H -9.11 15.20 31.04", "H -10.61 16.10 30.74", "O -4.56 2.23 10.74", "P -5.60 3.08 11.56", "O -6.97 3.09 10.87", "O -5.03 4.51 11.75", "C -5.72 2.36 13.23", "C -6.55 3.25 14.17", "C -6.54 2.91 15.67", "C -7.26 4.03 16.42", "C -7.34 3.96 17.94", "C -8.06 5.19 18.50", "C -8.21 5.26 20.03", "C -8.92 6.54 20.48", "C -9.12 6.67 21.99", "C -9.83 7.96 22.39", "C -10.04 8.11 23.90", "C -10.76 9.41 24.29", "C -10.96 9.56 25.80", "C -11.68 10.85 26.20", "C -11.87 11.01 27.71", "C -12.59 12.30 28.10", "C -12.77 12.47 29.61", "C -13.50 13.75 29.99", "H -5.58 5.53 12.61", "H -6.10 1.33 13.14", "H -4.69 2.27 13.60", "H -6.17 4.28 14.09", "H -7.59 3.31 13.81", "H -7.01 1.93 15.87", "H -5.49 2.83 16.03", "H -6.78 4.99 16.14", "H -8.30 4.11 16.02", "H -7.86 3.04 18.26", "H -6.32 3.89 18.37", "H -7.52 6.10 18.16", "H -9.06 5.26 18.04", "H -7.21 5.20 20.51", "H -8.77 4.38 20.39", "H -9.91 6.60 19.98", "H -8.36 7.42 20.11", "H -8.14 6.62 22.50", "H -9.69 5.80 22.36", "H -9.26 8.83 22.02", "H -10.81 8.01 21.88", "H -10.61 7.24 24.28", "H -9.06 8.07 24.41", "H -11.74 9.45 23.79", "H -10.19 10.27 23.91", "H -9.98 9.52 26.31", "H -11.53 8.69 26.19", "H -11.11 11.72 25.81", "H -12.67 10.89 25.70", "H -12.44 10.14 28.10", "H -10.88 10.97 28.21", "H -13.58 12.33 27.61", "H -12.03 13.17 27.70", "H -13.32 11.59 30.01", "H -11.78 12.44 30.10", "H -12.96 14.64 29.64", "H -14.51 13.79 29.55", "H -13.62 13.85 31.08", "H -2.49 5.43 10.49", "H 0.49 1.95 10.61"]}, "run_times": ["rev-vdW-DF2 relaxation of a molecule in VASP, with the learned potential PET-MAD-S choosing the steps, 3 runs (61 atoms): 573 to 789 s each on 32 vCPUs (AMD EPYC).", "single points of a molecule in VASP, in rev-vdW-DF2, optB88-vdW, BEEF-vdW (61 atoms): 480 s on 32 vCPUs (AMD EPYC).", "single points of a molecule in VASP, in r²SCAN+rVV10 (61 atoms): 666 s on 32 vCPUs (Intel Xeon).", "search over packings with the learned potential PET-MAD-S and D3, 10 runs (62 to 158 atoms): 543 to 3,174 s each on 32 vCPUs (AMD EPYC, Intel Xeon).", "rev-vdW-DF2 relaxation in VASP, with the learned potential PET-MAD-S choosing the steps, 6 runs (97 to 158 atoms): 756 to 4,638 s each on 32 vCPUs (AMD EPYC, Intel Xeon).", "rev-vdW-DF2 relaxation in VASP, with the learned potential PET-MAD-S choosing the steps, 3 runs (36 atoms): 1,004 to 1,502 s each on 16 vCPUs (AMD EPYC, Intel Xeon).", "single points in VASP, in rev-vdW-DF2, optB88-vdW, BEEF-vdW, 2 runs (97 to 158 atoms): 725 to 1,525 s each on 32 vCPUs (AMD EPYC, Intel Xeon).", "single points in VASP, in r²SCAN+rVV10, 3 runs (36 to 158 atoms): 782 to 1,887 s each on 32 vCPUs (AMD EPYC, Intel Xeon).", "single points in VASP, in rev-vdW-DF2, with spin, 2 runs (97 to 158 atoms): 956 to 1,489 s each on 32 vCPUs (AMD EPYC).", "single points in VASP, in rev-vdW-DF2, optB88-vdW, BEEF-vdW (36 atoms): 711 s on 16 vCPUs (AMD EPYC).", "search over packings with the learned potential PET-MAD-S and D3, 10 runs (49 to 97 atoms): 247 to 1,107 s each on 16 vCPUs (AMD EPYC)."]}